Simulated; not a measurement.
{"series": "Pairs of Sb on a site of Sn with a defect on a site of Sn in rutile SnO2, at the charge 0", "what_changes": "the partner", "about": "These values are gathered from the members' own records, and the series may have further members that aren't given here. A pair of members is compared in the methods that have both. The methods disagree on it if two put it in opposite orders, each by more than any stated margin, and it's otherwise too close to tell if one is within that margin. Signs are counted likewise. A percentage is null where the mean size is within the margin. Agreement between methods doesn't show that they're right.", "quantities": [{"quantity": "the relaxation volume, in Å³", "methods_and_checks": ["Plane-wave PAW DFT, from supercells' stresses, with each method on its own lattice. Against measurements, and as a share of their mean size, HSE06 missed the volumes of 12 dopants in Si, Ge, GaAs and diamond by 20% on average, the pressure shifts of 16 levels in Si, Ge, GaAs and InP by 19%, and the traceless dipoles of 6 defects in Si and diamond by 26%, with every clear sign right. Most of those levels' shifts are largely the band's own. No other host was checked, and so no oxide or nitride."], "members": [{"member": "Al on a site of Sn", "HSE06": -10.6, "DD-r²SCAN": -10.3, "r²SCAN": -10.7, "HSEsol": -10.3}, {"member": "Ga on a site of Sn", "HSE06": -7.3, "DD-r²SCAN": -7.3, "r²SCAN": -7.5, "HSEsol": -7.3}, {"member": "In on a site of Sn", "HSE06": 1.3, "DD-r²SCAN": 1.1, "r²SCAN": 1.2, "HSEsol": 1.1}, {"member": "Zn on a site of Sn", "HSE06": -0.8, "DD-r²SCAN": -1.1, "HSEsol": -1.3}], "agreement": {"margin": 0.7, "all methods": {"on_each_member's_sign": {"agree": 4, "disagree": 0}, "on_each_pair's_order": {"agree": 6, "disagree": 0}}, "DD-r²SCAN against HSE06": {"on_each_member's_sign": {"agree": 4, "disagree": 0}, "on_each_pair's_order": {"agree": 6, "disagree": 0}, "mean_difference": -0.05, "mean_absolute_difference_as_percent_of_the_mean_size": 4.0, "mean_absolute_difference_in_changes_between_members_as_percent_of_their_mean_size": 4.7}, "HSEsol against HSE06": {"on_each_member's_sign": {"agree": 4, "disagree": 0}, "on_each_pair's_order": {"agree": 6, "disagree": 0}, "mean_difference": -0.1, "mean_absolute_difference_as_percent_of_the_mean_size": 5.0, "mean_absolute_difference_in_changes_between_members_as_percent_of_their_mean_size": 6.2}, "r²SCAN against HSE06": {"on_each_member's_sign": {"agree": 3, "disagree": 0}, "on_each_pair's_order": {"agree": 3, "disagree": 0}, "mean_difference": -0.133, "mean_absolute_difference_as_percent_of_the_mean_size": 2.1, "mean_absolute_difference_in_changes_between_members_as_percent_of_their_mean_size": 0.8}}}]}